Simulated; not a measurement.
{"formula": "CaBi2F12", "space_group": "P-1", "property": "phonon spectrum", "method": {"name": "harmonic phonons by finite displacements in r²SCAN+rVV10", "program": "The DFT code for the forces and phonopy 4.13 for the interpolation, with our own scripts for the force constants and sums", "known_error": "In our tests of r²SCAN on insulators without moments, the highest optical frequency at Γ, without any longitudinal shift, was typically 1.3% from the measured one (91 crystals) and the entropy at 298 K 1.2% (62), with nine in ten within about 6 and 4%, but one soft polar mode was 30% too low."}, "notes": ["The force constants are from frozen waves at 8 distinct wavevectors, on a superlattice that is at least 10 Å across.", "The LO–TO splitting is from Born charges and ε∞ found by perturbation theory with r²SCAN.", "The optical frequencies at Γ are without the shift of the longitudinal modes.", "The sums over the modes are given whether or not the crystal survives to each temperature, and leave out anharmonicity and thermal expansion.", "An instability between the calculated wavevectors could be missed, as could a weak one to a uniform strain.", "The Debye temperature is that of a Debye spectrum with the same mean frequency, and can lie far from the usual one, which rests on the sound waves.", "Wavevectors q are in the reciprocal axes of the conventional cell.", "The vibrations are calculated without spin–orbit coupling, which can shift them with such heavy atoms.", "The remaining notes are on the crystal's structure and ground state.", "The gap of a halide in r²SCAN+rVV10 is typically 25 to 35% too narrow, by our tests."], "caution": "Some of these results are doubtful; see the notes after them.", "structure": {"cell": {"a": 5.082, "b": 5.732, "c": 8.792, "alpha": 104.57, "beta": 91.19, "gamma": 115.88}, "sites": [["Ca", "1a", 0, 0, 0], ["Bi", "2i", 0.2259, 0.4734, 0.7163], ["F", "2i", 0.1864, 0.7316, 0.6163], ["F", "2i", 0.1999, 0.7559, 0.2877], ["F", "2i", 0.2156, 0.7254, 0.9275], ["F", "2i", 0.2892, 0.2653, 0.8595], ["F", "2i", 0.2976, 0.2461, 0.531], ["F", "2i", 0.3304, 0.2846, 0.2187]], "relaxed_in": "r²SCAN+rVV10", "starting_structure": "a guess, made by putting other elements into another crystal's structure, and relaxing or resizing it with learned potentials"}, "values": {"has_imaginary_modes": null, "highest_frequency_cm-1": 617, "optical_frequencies_at_gamma_cm-1": [55, 59, 68, 69, 70, 86, 100, 112, 112, 125, 143, 150, 157, 158, 161, 174, 174, 187, 202, 204, 219, 227, 230, 231, 257, 273, 284, 293, 302, 312, 465, 466, 482, 483, 528, 557, 575, 576, 578, 580, 597, 599], "highest_longitudinal_frequency_at_gamma_cm-1": 617, "frequencies_at_zone_boundary_cm-1": {"q = (0, 1/2, 1/2)": [12, 34, 36, 51, 62, 66, 67, 72, 86, 94, 104, 130, 136, 138, 152, 156, 157, 169, 170, 176, 197, 200, 202, 219, 224, 234, 241, 253, 272, 281, 301, 302, 337, 460, 472, 480, 521, 529, 542, 575, 577, 591, 592, 595, 605], "q = (1/2, 0, 1/2)": [17, 36, 43, 48, 52, 63, 72, 77, 92, 96, 98, 116, 127, 144, 144, 159, 162, 172, 173, 175, 194, 209, 212, 213, 221, 224, 247, 256, 272, 280, 290, 312, 335, 463, 468, 485, 525, 531, 541, 576, 576, 584, 586, 595, 606], "q = (0, 0, 1/2)": [21, 29, 40, 44, 45, 54, 73, 88, 89, 107, 108, 120, 131, 140, 141, 148, 159, 179, 181, 185, 190, 205, 205, 214, 225, 231, 247, 248, 273, 285, 293, 306, 328, 466, 467, 482, 483, 558, 565, 576, 577, 579, 580, 600, 608], "q = (1/2, 0, 0)": [22, 36, 44, 54, 60, 62, 69, 71, 79, 88, 105, 117, 125, 136, 148, 157, 160, 169, 172, 194, 197, 206, 213, 214, 215, 231, 241, 248, 273, 280, 293, 314, 335, 463, 469, 485, 525, 531, 542, 575, 577, 586, 587, 596, 603], "q = (0, 1/2, 0)": [23, 38, 39, 42, 51, 62, 70, 84, 90, 101, 112, 115, 124, 144, 149, 151, 154, 172, 182, 185, 188, 197, 208, 217, 223, 233, 243, 246, 271, 279, 301, 308, 338, 460, 472, 479, 519, 537, 538, 576, 576, 586, 588, 596, 610], "q = (1/2, 1/2, 0)": [29, 36, 46, 47, 55, 60, 70, 81, 89, 90, 101, 113, 129, 136, 154, 160, 169, 170, 171, 183, 188, 198, 211, 213, 217, 237, 246, 259, 267, 286, 295, 308, 326, 469, 482, 484, 496, 534, 546, 578, 580, 581, 582, 603, 603], "q = (1/2, 1/2, 1/2)": [34, 40, 49, 54, 57, 63, 64, 70, 84, 86, 112, 124, 131, 138, 141, 152, 153, 169, 181, 185, 198, 202, 208, 214, 220, 239, 242, 249, 268, 287, 301, 309, 326, 468, 484, 484, 499, 533, 546, 579, 580, 581, 583, 602, 602]}, "dispersion_cm-1": {"(ζ, 0, 0)": {"ζ = 0": [0, 0, 0, 55, 59, 68, 70, 70, 87, 100, 112, 113, 136, 143, 150, 157, 161, 170, 174, 180, 191, 204, 206, 219, 229, 230, 231, 257, 273, 284, 297, 307, 328, 466, 467, 483, 495, 540, 557, 575, 577, 578, 593, 599, 609], "ζ = 1/4*": [21, 26, 38, 46, 54, 62, 72, 77, 83, 98, 104, 119, 128, 137, 150, 154, 162, 165, 172, 185, 199, 201, 209, 216, 223, 231, 243, 259, 267, 277, 300, 309, 332, 464, 468, 484, 506, 541, 549, 575, 577, 581, 591, 597, 606], "ζ = 1/2": [22, 36, 44, 54, 60, 62, 69, 71, 79, 88, 105, 117, 125, 136, 148, 157, 160, 169, 172, 194, 197, 206, 213, 214, 215, 231, 241, 248, 273, 280, 293, 314, 335, 463, 469, 485, 525, 531, 542, 575, 577, 586, 587, 596, 603]}, "(0, ζ, 0)": {"ζ = 0": [0, 0, 0, 55, 59, 68, 69, 70, 88, 100, 112, 113, 126, 143, 150, 157, 161, 171, 174, 177, 197, 204, 209, 224, 230, 231, 232, 257, 273, 284, 293, 310, 323, 466, 471, 483, 498, 534, 557, 575, 576, 578, 593, 599, 612], "ζ = 1/4*": [19, 27, 39, 46, 51, 59, 72, 77, 93, 98, 104, 120, 132, 136, 148, 153, 160, 167, 178, 185, 193, 200, 208, 218, 226, 233, 239, 252, 272, 280, 298, 309, 330, 463, 471, 481, 507, 534, 552, 575, 576, 582, 591, 598, 611], "ζ = 1/2": [23, 38, 39, 42, 51, 62, 70, 84, 90, 101, 112, 115, 124, 144, 149, 151, 154, 172, 182, 185, 188, 197, 208, 217, 223, 233, 243, 246, 271, 279, 301, 308, 338, 460, 472, 479, 519, 537, 538, 576, 576, 586, 588, 596, 610]}, "(0, 0, ζ)": {"ζ = 0": [0, 0, 0, 55, 59, 69, 70, 72, 87, 100, 112, 123, 126, 143, 150, 157, 161, 166, 174, 183, 192, 204, 213, 219, 230, 230, 231, 257, 273, 284, 293, 306, 328, 466, 467, 483, 483, 557, 568, 575, 577, 578, 581, 599, 609], "ζ = 1/4*": [14, 17, 26, 50, 53, 60, 73, 83, 91, 97, 108, 126, 132, 138, 146, 149, 163, 171, 179, 184, 191, 201, 212, 216, 226, 231, 239, 255, 273, 285, 293, 306, 328, 466, 467, 482, 483, 558, 566, 575, 577, 579, 581, 600, 608], "ζ = 1/2": [21, 29, 40, 44, 45, 54, 73, 88, 89, 107, 108, 120, 131, 140, 141, 148, 159, 179, 181, 185, 190, 205, 205, 214, 225, 231, 247, 248, 273, 285, 293, 306, 328, 466, 467, 482, 483, 558, 565, 576, 577, 579, 580, 600, 608]}}, "density_of_states": {"bin_width_cm-1": 40, "percent_of_modes": [6, 12, 9, 11, 11, 11, 8, 5, 2, 0, 0, 4, 4, 5, 11, 3]}, "mean_frequency_cm-1": 264, "mean_frequency_by_element_cm-1": {"Ca": 223, "Bi": 148, "F": 287}, "debye_temperature_of_the_mean_frequency_K": 506, "widest_gap_cm-1": 122, "branch_groups": [{"branches": 33, "range_cm-1": [0, 338], "kinetic_energy_percent": {"F": 75, "Bi": 16}}, {"branches": 12, "range_cm-1": [460, 617], "kinetic_energy_percent": {"F": 93}}], "zero_point_energy_meV_per_atom": 49.1, "vibrational_free_energy_meV_per_atom": {"50 K": 48, "100 K": 44, "200 K": 28, "298 K": 2, "600 K": -115, "1000 K": -328}, "vibrational_entropy_J_per_K_mol_atoms": {"50 K": 4.4, "100 K": 10.6, "200 K": 21.0, "298 K": 28.9, "600 K": 44.7, "1000 K": 57.1}, "isochoric_heat_capacity_J_per_K_mol_atoms": {"50 K": 6.2, "100 K": 12.0, "200 K": 18.1, "298 K": 21.0, "600 K": 23.8, "1000 K": 24.5}, "isochoric_specific_heat_at_298_K_J_per_g_K": 0.46, "mean_on_site_force_constant_N_per_m": {"Ca": 143, "Bi": 651, "F": 131}, "rms_displacement_along_one_axis_at_298_K_Å": null, "rms_displacement_along_one_axis_at_0_K_Å": null, "rms_displacement_by_axis_at_298_K_Å": null}, "ground_state": {"method": "r²SCAN+rVV10", "program": "dft", "energy_above_hull_meV_per_atom": 0, "magnetic_order": "none"}, "notes_on_the_results": {"notes": ["No mode is imaginary at the wavevectors that were calculated. Between them the interpolation dips to 8i cm⁻¹ in a few modes, which is probably its own error. Calculated directly at q = (1/8, 0, 1/8), where it gave 5i, the lowest mode is 11 cm⁻¹.", "The zone's boundary is listed only where a wave doubles the cell. The softest mode there has 63% of its kinetic energy on Bi and 29% on F, and moves the atoms mostly along a.", "The displacements are unsettled and may be far off, and the sums at 50 to 200 K are less sure than the rest, since they rest on the longest waves, which the interpolation makes too soft.", "A mode at Γ or on the zone's boundary is too soft, beside the calculation's noise, to be sure of its frequency or that it's real.", "The dispersion's lines are in the reciprocal axes of the conventional cell, and run from Γ up to the wave that doubles the primitive cell. A point with * is interpolated, which is least sure for the lowest branches, and can make a real mode imaginary. At ζ = 0 the longitudinal modes have their shift for that direction. Here the interpolation may well make the lowest modes too soft."]}, "run_times": {"this_property": ["r²SCAN+rVV10 single point, 240 runs: from 7 s (15 atoms, 64 k-points) to 79 s (120 atoms, 8 k-points) on 16 vCPUs (AMD EPYC), summing to 70 min.", "r²SCAN+rVV10 single point (15 atoms, 64 k-points): 34 s on 4 vCPUs (AMD EPYC).", "r²SCAN DFPT permittivity and Born charges with their ground state (15 atoms, 48 k-points, further k-points of its own for the field's response): 26 s on 16 vCPUs (AMD EPYC).", "phonopy, phonon spectrum and thermal properties from given force constants (15 atoms): 8 s on 4 vCPUs (AMD EPYC).", "phonopy, phonon density of states from given force constants (15 atoms): 4 s on 4 vCPUs (AMD EPYC).", "phonopy, phonon dispersion from given force constants (15 atoms): 2 s on 4 vCPUs (AMD EPYC).", "Together these used 19 vCPU-hours."]}}